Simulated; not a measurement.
{"series": "Adsorption of CCTBA on H-ended Si", "what_changes": "the face", "about": "These values are gathered from the members' own records, and the series may have further members that aren't given here. A pair of members is compared in the methods that have both. The methods disagree on it if two put it in opposite orders, each by more than any stated margin, and it's otherwise too close to tell if one is within that margin. Signs are counted likewise. A percentage is null where the mean size is within the margin. Agreement between methods doesn't show that they're right.", "quantities": [{"quantity": "adsorption energy, in eV", "methods_and_checks": ["Plane-wave PAW DFT, with one adsorbate in a periodic slab's cell. A learned potential proposed the poses, r²SCAN+rVV10 relaxed the best, and the other functionals took its lowest structure, which they relaxed again on metals and left as it was elsewhere, so another form may be lower in them. Each value is for the lowest structure found in which the adsorbate stays whole, counted from the clean slab and the free adsorbate, and is negative for binding. A member that reacted in every start, or in effect in its lowest structure, is missing. Reactions weren't searched for and no barrier was calculated, so a member with no remark on a lower product may be only metastable too. Members can also differ in their cell, as each one's coverage shows, and unlike surfaces in their slab's thickness and in how fully they're ended."], "members": [{"member": "Si(100)-(2×1), with one H on each dimer atom", "note": "0.4 per nm²; no bond to the surface; its class is unchecked against measurements", "r²SCAN+rVV10": -0.59, "rev-vdW-DF2": -0.57, "RPBE-D3": -0.56, "HSE06-D3": -0.73, "ωB97M-V": -0.72}, {"member": "Si(110), with one H on each top Si atom", "note": "0.6 per nm²; no bond to the surface; its class is unchecked against measurements", "r²SCAN+rVV10": -0.67, "rev-vdW-DF2": -0.66, "RPBE-D3": -0.63, "HSE06-D3": -0.81, "ωB97M-V": -0.81}, {"member": "Si(111), with one H on each top Si atom", "note": "0.9 per nm²; no bond to the surface; its class is unchecked against measurements", "r²SCAN+rVV10": -0.65, "rev-vdW-DF2": -0.65, "RPBE-D3": -0.66, "HSE06-D3": -0.84, "ωB97M-V": -0.81}], "agreement": {"margin": 0.05, "all methods": {"on_each_member's_sign": {"agree": 3, "disagree": 0}, "on_each_pair's_order": {"agree": 2, "disagree": 0, "too_close_to_tell": 1}}, "rev-vdW-DF2 against r²SCAN+rVV10": {"on_each_member's_sign": {"agree": 3, "disagree": 0}, "on_each_pair's_order": {"agree": 2, "disagree": 0, "too_close_to_tell": 1}, "mean_difference": 0.01, "mean_absolute_difference_as_percent_of_the_mean_size": 1.6, "mean_absolute_difference_in_changes_between_members_as_percent_of_their_mean_size": 25.0}, "RPBE-D3 against r²SCAN+rVV10": {"on_each_member's_sign": {"agree": 3, "disagree": 0}, "on_each_pair's_order": {"agree": 2, "disagree": 0, "too_close_to_tell": 1}, "mean_difference": 0.02, "mean_absolute_difference_as_percent_of_the_mean_size": 4.2, "mean_absolute_difference_in_changes_between_members_as_percent_of_their_mean_size": 62.5}, "HSE06-D3 against r²SCAN+rVV10": {"on_each_member's_sign": {"agree": 3, "disagree": 0}, "on_each_pair's_order": {"agree": 2, "disagree": 0, "too_close_to_tell": 1}, "mean_difference": -0.157, "mean_absolute_difference_as_percent_of_the_mean_size": 24.6, "mean_absolute_difference_in_changes_between_members_as_percent_of_their_mean_size": 62.5}, "ωB97M-V against r²SCAN+rVV10": {"on_each_member's_sign": {"agree": 3, "disagree": 0}, "on_each_pair's_order": {"agree": 2, "disagree": 0, "too_close_to_tell": 1}, "mean_difference": -0.143, "mean_absolute_difference_as_percent_of_the_mean_size": 22.5, "mean_absolute_difference_in_changes_between_members_as_percent_of_their_mean_size": 37.5}}}]}